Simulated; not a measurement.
{"formula": "YMnGa", "space_group": "Pnma", "property": "Bader charges", "method": {"name": "r²SCAN, with Bader's analysis of the density", "program": "our DFT code", "known_error": "In our tests on over 100 crystals, our DFT code's and VASP's mean charges of an element differed by 0.01 e in the median, and by about 0.3 e at most, in perchlorates, where our DFT code's match a calculation with all the electrons."}, "notes": ["A Bader charge is not an oxidation state: in a salt it's usually smaller, and in an alloy it also counts how the atoms share the space.", "Our own script averages the atoms' charges, and gives any maximum of the density on a bond between two like atoms of a non-metal or metalloid to those atoms.", "Electrons between the atoms, as in an electride, count as an atom's unless the density has a maximum there.", "The remaining notes are on the crystal's structure and ground state.", "A non-collinear magnetic order, of which none was calculated, may be lower.", "r²SCAN can give a metal moments that are too large, or that the real one lacks, and can choose the wrong order.", "r²SCAN's large moments on Mn made several metals' volumes over 5% too large in our tests."], "caution": "The crystal's structure or ground state is in some doubt; see the notes after the results.", "values": {"mean_charges_e": {"Y": 1.58, "Mn": -0.04, "Ga": -1.53}, "mean_basin_volumes_Å3": {"Y": 16.8, "Mn": 18.6, "Ga": 26.2}}, "structure": {"cell": {"a": 7.133, "b": 4.392, "c": 7.859}, "sites": [["Y", "4c", 0.0069, 0.25, 0.1971], ["Mn", "4c", 0.1616, 0.25, 0.5697], ["Ga", "4c", 0.2818, 0.25, 0.8989]], "relaxed_in": "r²SCAN", "starting_structure": "a guess, made by putting other elements into another crystal's structure, and relaxing or resizing it with learned potentials"}, "ground_state": {"method": "r²SCAN", "program": "our DFT code", "energy_above_hull_meV_per_atom": 8, "magnetic_order": "antiferromagnetic"}, "notes_on_the_results": {"notes": ["The remaining notes are on the crystal's structure and ground state.", "The crystal lies 8 meV per atom above another structure of this formula, one from our own calculations in space group P-62m."]}, "run_times": {"this_property": ["Our DFT code, r²SCAN single point with Bader charges (12 atoms, 360 k-points, spin-polarised): 84 s on 16 vCPUs (Intel Xeon)."]}}